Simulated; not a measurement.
{"reaction": "ZrF4 + SiH2Cl2 → ZrHF3 + SiHCl2F", "what": "Exchange of ligands in the gas: F on Zr changes places with H on the Si of SiH2Cl2.", "about": "One reaction of two uncharged molecules in the gas. The first is a precursor for atomic layer or chemical vapour deposition, a fragment of one or the product of its earlier exchanges, and the other a co-reactant, etchant, by-product or radical that it may meet. Such reactions run where doses overlap, and are only analogues of those on a surface. The reaction was listed by rule, so the same pair may react faster in another way, and its molecules may never have been made. Each is taken as a monomer, though some, such as BH3 and many of Al's, dimerise. Formulas show which atoms are joined, and no multiple bonds.", "method": {"program": "PySCF 2.15.1, in Gaussian basis sets with density fitting. Elements beyond Kr have scalar-relativistic core potentials, and lighter ones no relativity.", "search": "The learned potential OrbMol-v2 searched each molecule's shapes, conformers and spins. It sought the path from random guesses with the bonds half made, and by drawing the free molecules together, and followed each saddle down on both sides. Isomers of one complex are taken to interconvert freely.", "structures": "The lowest few forms of each molecule and the lowest path's saddles were relaxed in ωB97X-D3(BJ), in def2-TZVP with def2-SVP on C and H. So were that path's intermediates, and the reactants' complex and the deepest one where the potential binds them by over 34 kJ/mol, in one whole spin. That functional also gave the harmonic vibrations (by finite differences), the dipoles, the Mayer bond orders and the Hirshfeld charges, whose free atoms are spherical, spin-restricted Hartree–Fock ones.", "energies": "Single points on those structures in def2-TZVPD, with no counterpoise correction. ωB97M-V is the main method, and each molecule has the spin that is lowest in it. Open shells are unrestricted, and so is a singlet saddle, pair's complex or molecule with a partly filled d shell, where ωB97X-D3(BJ) finds that lower. Those states were tested for stability only in that functional, from which the others start. The d⁰ molecules of Cr, Ru and Os were tested too, unless a doubt says otherwise, but are taken as open shells only where all four functionals prefer that by 8 kJ/mol or more, since exact exchange favours it. Other singlet molecules are restricted and untested. r²SCAN has no exact exchange, and usually puts barriers too low. Spin–orbit coupling is left out, but for the levels of free O, OH and halogen atoms, which are from separate first-order PBE0 runs in our DFT code.", "CCSD(T)": "On restricted Hartree–Fock orbitals with a frozen core, in def2-TZVPP, plus MP2's change on going to def2-QZVPP. It isn't extrapolated to a complete basis. Transition metals' outer s and p shells, and the d shells of Ga to Br and In to I, are correlated in these valence bases with no counterpoise correction, which overbinds their saddles and complexes (by up to 26 kJ/mol, or 39%, in a few tests in MP2).", "thermal_terms": "Ideal gases at 1 bar, of rigid rotors with unscaled harmonic vibrations, each in one conformer. The entropy of modes under about 100 cm⁻¹ is damped by Grimme's formula. All the methods share these terms.", "rates": "Transition-state theory from the free reactants over each saddle, with Eckart's tunnelling. That is in series with their meeting, as hard spheres 5 Å across, and with the products' parting, by detailed balance with such a meeting (or for a single product, with its falling apart at kT/h). They're forward rates, in the limit of high pressure, with any complex in a steady state. An error of 10 kJ/mol changes one eightfold at 300 °C. The shared entropies' error can be tenfold too, and isn't in the spread."}, "known_errors": ["Against measurements on small molecules, ωB97M-V missed three of our five marks. Its reaction enthalpies are off by 7 kJ/mol on average (8%) in 27 cases with no transition metal, which passed, and by 20 (24%) in 14 with one, which missed. Its 16 rates of abstraction are off threefold on average, which passed. Its 12 other rates are off twentyfold, and their changes between like cases by 106%, which missed. The worst are its only two of transition metals: Ti(NMe2)4 with NH3 is ten million times too slow, for no known reason, and Fe(CO)4 with H2, which changes spin, 20,000 times too fast. Its 20 activation energies are off by 7 kJ/mol (42%), which missed. In that order CCSD(T), which lacks that Ti case, is off by 6%, 16%, elevenfold, eightfold and 21%. Four more cases have no calculated rate. Nearly all the rates are of silanes and germanes, and none is of Mo, W, Ru, Rh or Ir, nor of an exchange between centres, a silylation, an addition to an oxo or a transfer of O.", "In 47 random cases with a rate, most of them small, a separate search from other random starts gave one over ten times higher in 1 (2%), by 300,000 times, and over ten times lower in 2.", "DFT refines only the potential's lowest saddle for a stage, unless that fails. "], "molecules": {"ZrF4": {"spin": "singlet", "reacting_bonds": ["Zr–F 1.90 Å, order 0.92"], "charges_e": ["Zr +1.06"], "dipole_D": 0.01, "symmetry_number": 12}, "SiH2Cl2": {"spin": "singlet", "reacting_bonds": ["Si–H 1.47 Å, order 0.94"], "charges_e": ["Si +0.35"], "dipole_D": 1.23, "symmetry_number": 2}, "ZrHF3": {"spin": "singlet", "reacting_bonds": ["Zr–H 1.85 Å, order 0.97"], "charges_e": ["Zr +0.95"], "dipole_D": 0.03, "symmetry_number": 3}, "SiHCl2F": {"spin": "singlet", "reacting_bonds": ["Si–F 1.59 Å, order 1.15"], "charges_e": ["Si +0.43"], "dipole_D": 1.05, "symmetry_number": 1}}, "reaction_enthalpy_at_298_K_kJ_mol": {"ωB97M-V": 72.7, "PW6B95-D3(BJ)": 77.0, "PBE0-D3(BJ)": 79.7, "r²SCAN-D4": 80.1, "CCSD(T)": 75.8, "range": "7.4 kJ/mol, 10% of their mean size", "signs": "agree"}, "of_which_zero_point_kJ_mol": -3.2, "reaction_entropy_at_298_K_J_mol_K": 14.7, "ωB97M-V_reaction_free_energy_at_1_bar_kJ_mol": {"100 °C": 67.1, "200 °C": 65.5, "300 °C": 63.9, "400 °C": 62.3}, "paths": [{"whole_spin": "singlet", "tries": 192, "path": "The lowest found. A lower one may exist.", "stages": [{"saddle_between": "the reactants' complex and an intermediate with both the old and the new bonds, by descents in DFT", "imaginary_mode_cm-1": "100i", "enthalpy_over_the_free_reactants_at_298_K_kJ_mol": {"ωB97M-V": 65.8, "PW6B95-D3(BJ)": 61.2, "PBE0-D3(BJ)": 68.8, "r²SCAN-D4": 62.8, "CCSD(T)": 65.8, "range": "7.6 kJ/mol, 12% of their mean size", "signs": "agree"}, "of_which_zero_point_kJ_mol": 4.7, "entropy_at_298_K_J_mol_K": -166.5, "parting": ["Zr–F 2.21 Å, order 0.31", "Si–H 1.60 Å, order 0.64"], "forming": ["Zr–H 2.09 Å, order 0.30", "Si–F 1.76 Å, order 0.73"], "other_bonds_between_the_two": ["Zr–Si 2.90 Å, order 0.18", "Zr–Cl 2.75 Å, order 0.32"], "charge_on_the_first_reactants_atoms_e": -0.08, "structure_Å": "Zr 0.00 0.00 0.00; F 0.92 -0.81 -1.44; F -1.91 -0.97 -0.57; F 1.34 0.24 1.31; F -0.52 1.73 -0.58; Cl -4.13 -1.92 0.63; Si -2.12 -1.68 1.03; H -2.03 -2.76 2.04; H -0.54 -1.83 0.84; Cl -1.87 0.17 2.01"}, {"saddle_between": "an intermediate with both the old and the new bonds and the products' complex, by descents in DFT", "imaginary_mode_cm-1": "55i", "enthalpy_over_the_free_reactants_at_298_K_kJ_mol": {"ωB97M-V": 58.7, "PW6B95-D3(BJ)": 59.1, "PBE0-D3(BJ)": 66.6, "r²SCAN-D4": 63.2, "CCSD(T)": 63.1, "range": "7.9 kJ/mol, 13% of their mean size", "signs": "agree"}, "of_which_zero_point_kJ_mol": 1.3, "entropy_at_298_K_J_mol_K": -160.9, "parting": ["Zr–F 2.42 Å, order 0.15", "Si–H 2.35 Å, order 0.11"], "forming": ["Zr–H 1.88 Å, order 0.83", "Si–F 1.63 Å, order 0.95"], "charge_on_the_first_reactants_atoms_e": -0.11, "structure_Å": "Zr 0.00 0.00 0.00; F 0.15 0.35 -1.86; F -0.74 -2.24 -0.54; F 1.47 -1.04 0.64; F 0.16 1.67 0.89; Cl -1.80 -4.66 0.62; Si -1.82 -2.64 0.62; H -3.18 -2.19 0.33; H -1.82 -0.30 0.34; Cl -1.01 -2.01 2.38"}], "lowest_complexes_found": [{"what": "an intermediate with both the old and the new bonds", "enthalpy_over_the_free_reactants_at_298_K_kJ_mol": {"ωB97M-V": 64.4, "PW6B95-D3(BJ)": 59.6, "PBE0-D3(BJ)": 66.1, "r²SCAN-D4": 61.0, "range": "6.5 kJ/mol, 10% of their mean size", "signs": "agree"}, "entropy_at_298_K_J_mol_K": -153.4, "parting": ["Zr–F 2.35 Å, order 0.21", "Si–H 1.69 Å, order 0.51"], "forming": ["Zr–H 1.98 Å, order 0.42", "Si–F 1.68 Å, order 0.88"], "other_bonds_between_the_two": ["Zr–Si 2.91 Å, order 0.20", "Zr–Cl 2.75 Å, order 0.33"], "charge_on_the_first_reactants_atoms_e": -0.07}]}], "rates": {"°C": [100, 200, 300, 400], "log10_rate_constant_cm3_per_molecule_and_s": {"ωB97M-V": [-24.4, -22.4, -21.0, -20.0], "PW6B95-D3(BJ)": [-23.9, -21.9, -20.7, -19.8], "PBE0-D3(BJ)": [-24.9, -22.8, -21.4, -20.4], "r²SCAN-D4": [-24.2, -22.2, -20.9, -20.0], "CCSD(T)": [-24.5, -22.4, -21.1, -20.1], "range": [1.0, 0.9, 0.7, 0.6]}, "ωB97M-V_log10_chance_per_collision": [-14.9, -12.9, -11.6, -10.6], "ωB97M-V_limited_at_300_°C_by": "a saddle", "ωB97M-V_tunnelling_factor_at_the_highest_saddle": [1.0, 1.0, 1.0, 1.0]}, "run_times": ["search over shapes, conformers and spins, with the learned potential OrbMol-v2, 4 runs (5 atoms): 12 to 18 s each on 4 vCPUs (AMD EPYC, Intel Xeon).", "ωB97X-D3(BJ) relaxations and vibrations, and single points in four functionals, in PySCF (5 atoms): 78 s on 8 vCPUs (AMD EPYC).", "ωB97X-D3(BJ) relaxations and vibrations, and single points in four functionals, in PySCF, 3 runs (5 atoms): 66 to 121 s each on 4 vCPUs (AMD EPYC, Intel Xeon).", "search for a reaction's path, with the learned potential OrbMol-v2, 2 runs (10 atoms): 229 to 357 s each on 16 vCPUs (AMD EPYC).", "ωB97X-D3(BJ) saddle search and vibrations, and single points in four functionals, in PySCF, 2 runs (10 atoms): 1,557 to 2,872 s each on 8 vCPUs (AMD EPYC).", "ωB97X-D3(BJ) relaxation of a complex, its vibrations, and single points in four functionals, in PySCF (10 atoms): 950 s on 8 vCPUs (Intel Xeon).", "CCSD(T) in a triple-zeta basis, and MP2 in that and a quadruple-zeta one, in PySCF, 2 runs (10 atoms): 1,807 to 2,487 s each on 16 vCPUs (AMD EPYC).", "CCSD(T) in a triple-zeta basis, and MP2 in that and a quadruple-zeta one, in PySCF, 2 runs (5 atoms): 114 to 151 s each on 8 vCPUs (AMD EPYC).", "CCSD(T) in a triple-zeta basis, and MP2 in that and a quadruple-zeta one, in PySCF, 2 runs (5 atoms): 63 to 154 s each on 4 vCPUs (AMD EPYC)."]}